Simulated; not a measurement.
{"formula": "Li8CoN3", "space_group": "C2/m", "property": "Bader charges", "method": {"name": "r²SCAN, with Bader's analysis of the density", "program": "our DFT code", "known_error": "In our tests on over 100 crystals, our DFT code's and VASP's mean charges of an element differed by 0.01 e in the median, and by about 0.3 e at most, in perchlorates, where our DFT code's match a calculation with all the electrons."}, "notes": ["Sites are numbered by element in the order of the structure's list, and are given only where an element's atoms differ by 0.05 e or more.", "A Bader charge is not an oxidation state: in a salt it's usually smaller, and in an alloy it also counts how the atoms share the space.", "Our own script averages the atoms' charges, and gives any maximum of the density on a bond between two like atoms of a non-metal or metalloid to those atoms.", "The remaining notes are on the crystal's structure and ground state.", "r²SCAN can choose the wrong magnetic order, or give one to a crystal that really has none."], "caution": "The crystal's structure or ground state is in some doubt; see the notes after the results.", "values": {"mean_charges_e": {"Li": 0.85, "Co": -0.05, "N": -2.25}, "charges_of_unlike_sites_e": {"N1": -2.51, "N2": -2.12}, "mean_basin_volumes_Å3": {"Li": 3.5, "Co": 23.6, "N": 25.9}}, "structure": {"cell": {"a": 9.73, "b": 3.651, "c": 7.341, "beta": 98.59}, "sites": [["Li", "4i", 0.0262, 0, 0.3661], ["Li", "4i", 0.3125, 0, 0.987], ["Li", "4i", 0.3255, 0, 0.3382], ["Li", "4i", 0.3942, 0, 0.7258], ["Co", "2a", 0, 0, 0], ["N", "2d", 0, 0.5, 0.5], ["N", "4i", 0.1587, 0, 0.1618]], "relaxed_in": "r²SCAN", "starting_structure": "a guess, made by putting other elements into another crystal's structure, and relaxing or resizing it with learned potentials"}, "ground_state": {"method": "r²SCAN", "program": "our DFT code", "energy_above_hull_meV_per_atom": 0, "magnetic_order": "antiferromagnetic"}, "notes_on_the_results": {"notes": ["The remaining notes are on the crystal's structure and ground state.", "Without a U, the gap in r²SCAN of a compound with moments on an open d shell can be several times too narrow."]}, "run_times": {"this_property": ["Our DFT code, r²SCAN single point with Bader charges (24 atoms, 150 k-points, spin-polarised): 21 s on 16 vCPUs (AMD EPYC)."]}}